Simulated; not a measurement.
{"formula": "Y7MnBr12", "space_group": "R-3", "property": "Bader charges", "method": {"name": "r²SCAN+rVV10, with Bader's analysis of the density", "program": "our DFT code", "known_error": "In our tests on over 100 crystals, our DFT code's and VASP's mean charges of an element differed by 0.01 e in the median, and by about 0.3 e at most, in perchlorates, where our DFT code's match a calculation with all the electrons."}, "notes": ["Sites are numbered by element in the order of the structure's list, and are given only where an element's atoms differ by 0.05 e or more.", "A Bader charge is not an oxidation state: in a salt it's usually smaller, and in an alloy it also counts how the atoms share the space.", "Our own script averages the atoms' charges, and gives any maximum of the density on a bond between two like atoms of a non-metal or metalloid to those atoms.", "The remaining notes are on the crystal's structure and ground state.", "Without a U, the gap in r²SCAN+rVV10 of a compound with moments on an open d shell can be several times too narrow.", "r²SCAN+rVV10 can choose the wrong magnetic order, or give one to a crystal that really has none."], "values": {"mean_charges_e": {"Y": 1.72, "Mn": -2.85, "Br": -0.77}, "charges_of_unlike_sites_e": {"Y1": 2.04, "Y2": 1.66}, "mean_basin_volumes_Å3": {"Y": 16.7, "Mn": 35.2, "Br": 38.1}}, "structure": {"cell": {"a": 14.518, "c": 10.087}, "sites": [["Y", "3a", 0, 0, 0], ["Y", "18f", 0.045, 0.1673, 0.3516], ["Mn", "3b", 0, 0, 0.5], ["Br", "18f", 0.0171, 0.5871, 0.1589], ["Br", "18f", 0.049, 0.1787, 0.8432]], "relaxed_in": "r²SCAN+rVV10", "starting_structure": "a guess, made by putting other elements into another crystal's structure, and relaxing or resizing it with learned potentials"}, "ground_state": {"method": "r²SCAN+rVV10", "program": "our DFT code", "energy_above_hull_meV_per_atom": 32, "magnetic_order": "antiferromagnetic"}, "run_times": {"this_property": ["Our DFT code, r²SCAN+rVV10 single point with Bader charges (40 atoms, 32 k-points, spin-polarised): 2.0 min on 16 vCPUs (Intel Xeon)."]}}